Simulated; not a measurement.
{"formula": "Ra2BiI", "space_group": "R-3m", "property": "band gap", "method": {"name": "HSE06, without phonons or spin–orbit coupling, but for the values that name the coupling", "program": "dft", "known_error": "In our tests on 56 compounds of Tl, Pb or Bi, HSE06 without spin–orbit coupling missed the measured gap by 0.5 eV on average, and was usually too wide."}, "notes": ["The change that spin–orbit coupling makes to the gap is from HSE06 made self-consistent with it.", "In our tests on 16 gaps under 4 eV, HSE06 with the coupling was 0.2 eV narrower than measured on average, and it can be 1 eV narrower in an ionic crystal.", "The remaining notes are on the crystal's structure and ground state.", "Nearly all the compounds of Ra from which the hull is built are copies of like elements' compounds, so a missing competing phase is likelier than usual.", "The ground state's two gaps alone don't show whether spin–orbit coupling has inverted the bands."], "structure": {"cell": {"a": 5.262, "c": 25.153}, "sites": [["Ra", "6c", 0, 0, 0.2591], ["Bi", "3a", 0, 0, 0], ["I", "3b", 0, 0, 0.5]], "relaxed_in": "r²SCAN+rVV10", "starting_structure": "a guess, made by putting other elements into another crystal's structure, with its cell estimated from like compounds, by learned potentials and a fit to DFT's volumes"}, "values": {"band_gap_eV": 1.44, "gap_type": "direct", "valence_top_at": "Γ", "conduction_bottom_at": "Γ", "least_direct_gap_eV": 1.44, "band_gap_with_spin_orbit_eV": 0.91, "least_direct_gap_with_spin_orbit_eV": 0.91}, "ground_state": {"method": "r²SCAN+rVV10", "program": "dft", "energy_above_hull_meV_per_atom": 0, "band_gap_eV": 1.21, "band_gap_with_spin_orbit_eV": 0.76, "magnetic_order": "none"}, "run_times": {"this_property": ["HSE06 single point with band energies (4 atoms, 108 k-points, bands at 2 k-points): 15 s on 16 vCPUs (AMD EPYC).", "HSE06+SOC single point (4 atoms, 108 k-points): 2.0 h on 32 vCPUs (Intel Xeon).", "Together these used 65 vCPU-hours."]}}